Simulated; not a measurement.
{"property": "wetting of a surface by a metal: the energies of its first pseudomorphic layers", "metal": "Re", "substrate": "Os(0001)", "series": ["Whole layers on Os(0001), by the metal", "Whole layers of Re, by the substrate"], "slab": "The slab was cut from the bulk crystal, and its lowest 2 atoms are held. Its cell has 8 atoms.", "method": "Plane-wave PAW DFT, with a dipole correction, a 17×17 k-mesh and 0.15 eV of Gaussian smearing, from which the energies are extrapolated to none. r²SCAN+rVV10 (cutoff 570 eV) chose the structures. PBEsol (420 eV), rev-vdW-DF2 (420 eV) and RPBE (420 eV) relaxed those again wherever they give a value, with no wider search. Each of these has its own lattice constant, with r²SCAN+rVV10's c/a. In the DFT code each final energy had a search for lower electronic states with collinear spins, which doesn't try every magnetic order. There is no spin–orbit, zero-point or thermal term, and no vibrations were calculated. The free atom is in each method's lowest state, which needn't be the real atom's.", "search": "Each layer has one atom in the face's smallest cell. It was relaxed from each deep hollow of the best stack so far. Each method then relaxed the best again from a shifted start with no symmetry, while the other places may be saddles. The buried layer began as the first, with its atom and the substrate's top one swapped. The face's smallest cell allows nothing with a longer period, such as a slightly denser or looser layer, a dislocation, a ripple, or an alloy or antiferromagnetic order within a layer, any of which could lie lower. The clean face is unreconstructed too, which favours wetting where the real one reconstructs.", "definitions": "A layer's energy is the best stack's with it less the best without it, for each atom, over the unstrained bulk metal. If the first is negative, a whole layer is lower than large islands on this bare surface, so the metal wets it in equilibrium. If it's positive, this pseudomorphic layer alone doesn't wet.", "known_errors": "This method missed our own mark against measurements. In r²SCAN+rVV10 the first layer's sign gave the observed growth in 29 of 35 pairs, and wrongly said 'wets' in 1 and 'does not wet' in 5, while guessing that metals alone are wetted gets 29. Most of the latter misses are cobalt's. Real growth needn't be in equilibrium, and no nitride or carbide was among those pairs. On twelve of their own faces, metals' layers, which should be zero, were within 0.04 eV of it (about 1% of their cohesive energies). The smallest cell can hold a layer that isn't stable. Growing a stack layer by layer can miss a lower one. ", "layers'_energies_over_the_bulk_metal_eV": {"layer 1": {"r²SCAN+rVV10": -0.15, "PBEsol": -0.13, "rev-vdW-DF2": -0.12, "RPBE": -0.11}, "layer 2": {"r²SCAN+rVV10": -0.06, "PBEsol": -0.05, "rev-vdW-DF2": -0.06, "RPBE": -0.06}, "layer 3": {"r²SCAN+rVV10": -0.07, "PBEsol": -0.06, "rev-vdW-DF2": -0.06, "RPBE": -0.06}}, "agreement_on_the_sign": {"layer 1": "all 4 methods agree", "layer 2": "all 4 methods agree", "layer 3": "all 4 methods agree"}, "first_layer's_change_of_the_surface_energy_J_per_m2": {"r²SCAN+rVV10": -0.37, "PBEsol": -0.32, "rev-vdW-DF2": -0.29, "RPBE": -0.26}, "first_layer's_binding_against_free_atoms_eV": {"r²SCAN+rVV10": 8.11, "PBEsol": 8.91, "rev-vdW-DF2": 8.2, "RPBE": 7.15}, "first_layer_buried_under_the_substrate's_top_layer_over_lying_on_it_eV": {"r²SCAN+rVV10": -0.26, "PBEsol": -0.25, "rev-vdW-DF2": -0.26, "RPBE": -0.27}, "free_atom's_unpaired_electrons": {"r²SCAN+rVV10": 5.0, "PBEsol": 5.0, "rev-vdW-DF2": 5.0, "RPBE": 5.0}, "bulk_metal_cohesive_energy_eV": {"r²SCAN+rVV10": 7.96, "PBEsol": 8.79, "rev-vdW-DF2": 8.08, "RPBE": 7.04}, "in_r²SCAN+rVV10": {"surface_cell_ang": [[2.731, 0.0], [1.365, 2.365]], "bulk_metal": "hcp, with a = 2.752 Å and c = 4.453 Å", "principal_strains_of_the_layers_percent": {"against its own hcp (0001)": [-0.8, -0.8]}, "clean_slab": {"work_function_eV": 5.43}, "with 1 layer": {"neighbours_beneath_from_the_first_layer_up": ["3 Os at 2.61 Å, and straight above Os at a depth of 4.29 Å"], "top_layer's_other_places_over_this_one_eV": {"3 Os at 2.63 Å": 0.19}, "bader_charges_from_the_first_layer_up_e": [0.09], "Hirshfeld_moments_from_the_first_layer_up_muB": [0.0], "top_layer's_d_band_centre_within_-10_to_8_eV_of_the_Fermi_level_eV": -0.84, "work_function_eV": 5.34, "atoms_ang": ["Os 0.000 0.000 2.000", "Os 2.731 1.577 4.155", "Os -0.003 0.002 6.295", "Os 2.725 1.580 8.468", "Os -0.008 0.004 10.621", "Os 2.721 1.582 12.760", "Os -0.011 0.006 14.910", "Os 2.719 1.583 17.116", "Re 4.084 2.372 19.197"]}, "with 2 layers": {"neighbours_beneath_from_the_first_layer_up": ["1 Os at 2.73 Å and 2 Os at 2.74 Å, and straight above Os at a depth of 4.37 Å", "3 Re at 2.64 Å, and straight above Os at a depth of 4.35 Å"], "top_layer's_other_places_over_this_one_eV": {"3 Re at 2.66 Å": 0.09}, "bader_charges_from_the_first_layer_up_e": [0.2, -0.07], "Hirshfeld_moments_from_the_first_layer_up_muB": [0.0, 0.0], "top_layer's_d_band_centre_within_-10_to_8_eV_of_the_Fermi_level_eV": -0.51, "work_function_eV": 5.19, "atoms_ang": ["Os 0.000 0.000 2.000", "Os 2.731 1.577 4.155", "Os 0.000 0.000 6.297", "Os 2.730 1.577 8.466", "Os -0.001 0.000 10.614", "Os 2.729 1.577 12.769", "Os -0.002 0.000 14.923", "Os 2.729 1.577 17.059", "Re 4.095 2.365 19.294", "Re 6.826 3.942 21.410"]}, "with 3 layers": {"neighbours_beneath_from_the_first_layer_up": ["3 Os at 2.66 Å, and straight above Os at a depth of 4.32 Å", "3 Re at 2.80 Å, and straight above Os at a depth of 4.45 Å", "3 Re at 2.63 Å, and straight above Re at a depth of 4.42 Å"], "top_layer's_other_places_over_this_one_eV": {"3 Re at 2.64 Å": 0.03}, "bader_charges_from_the_first_layer_up_e": [0.15, 0.07, -0.07], "Hirshfeld_moments_from_the_first_layer_up_muB": [0.0, 0.0, 0.0], "top_layer's_d_band_centre_within_-10_to_8_eV_of_the_Fermi_level_eV": -0.5, "work_function_eV": 5.16, "atoms_ang": ["Os 0.000 0.000 2.000", "Os 2.731 1.577 4.155", "Os 0.000 0.000 6.295", "Os 2.730 1.577 8.468", "Os -0.001 0.000 10.619", "Os 2.730 1.577 12.762", "Os -0.001 0.000 14.916", "Os 2.730 1.577 17.096", "Re 4.095 2.365 19.234", "Re 6.826 3.941 21.544", "Re 8.192 4.730 23.650"]}, "with the buried layer": {"top_atoms_ang": ["Os 2.734 1.575 12.752", "Os 0.003 -0.002 14.917", "Re 2.735 1.574 17.129", "Os 4.100 2.362 19.194"]}}, "run_times": ["r²SCAN+rVV10 relaxation of a bulk metal in the DFT code, 2 runs (2 atoms): 18 s each on 8 vCPUs (AMD EPYC).", "r²SCAN+rVV10 relaxation of a clean slab (8 atoms): 87 s on 16 vCPUs (AMD EPYC).", "r²SCAN+rVV10 relaxation of whole layers, with the search for lower states, in the DFT code, 8 runs (9 to 11 atoms): 245 to 568 s each on 8 vCPUs (AMD EPYC).", "r²SCAN+rVV10 relaxation of whole layers from a shifted start, with no symmetry, in the DFT code, 4 runs (9 to 11 atoms): 79 to 125 s each on 8 vCPUs (AMD EPYC).", "PBEsol relaxation of a bulk metal in the DFT code, 2 runs (2 atoms): 9 s each on 8 vCPUs (AMD EPYC).", "PBEsol relaxation of a clean slab (8 atoms): 6 s on 16 vCPUs (AMD EPYC).", "PBEsol relaxation of whole layers, with the search for lower states, in the DFT code, 4 runs (9 to 11 atoms): 103 to 202 s each on 8 vCPUs (AMD EPYC).", "PBEsol relaxation of whole layers from a shifted start, with no symmetry, in the DFT code, 4 runs (9 to 11 atoms): 43 to 76 s each on 8 vCPUs (AMD EPYC).", "rev-vdW-DF2 relaxation of a bulk metal in the DFT code, 2 runs (2 atoms): 11 to 17 s each on 8 vCPUs (AMD EPYC).", "rev-vdW-DF2 relaxation of a clean slab (8 atoms): 6 s on 16 vCPUs (AMD EPYC).", "rev-vdW-DF2 relaxation of whole layers, with the search for lower states, in the DFT code, 4 runs (9 to 11 atoms): 137 to 192 s each on 8 vCPUs (AMD EPYC).", "rev-vdW-DF2 relaxation of whole layers from a shifted start, with no symmetry, in the DFT code, 4 runs (9 to 11 atoms): 46 to 117 s each on 8 vCPUs (AMD EPYC).", "RPBE relaxation of a bulk metal in the DFT code, 2 runs (2 atoms): 8 to 9 s each on 8 vCPUs (AMD EPYC).", "RPBE relaxation of a clean slab (8 atoms): 6 s on 16 vCPUs (AMD EPYC).", "RPBE relaxation of whole layers, with the search for lower states, in the DFT code, 4 runs (9 to 11 atoms): 116 to 248 s each on 8 vCPUs (AMD EPYC).", "RPBE relaxation of whole layers from a shifted start, with no symmetry, in the DFT code, 4 runs (9 to 11 atoms): 63 to 95 s each on 8 vCPUs (AMD EPYC, Intel Xeon).", "r²SCAN+rVV10 single point of a clean slab, with the search for lower states, in the DFT code (8 atoms): 70 s on 16 vCPUs (AMD EPYC).", "r²SCAN+rVV10 states of a free atom in the DFT code (1 atoms): 43 s on 8 vCPUs (AMD EPYC).", "PBEsol single point of a clean slab, with the search for lower states, in the DFT code (8 atoms): 37 s on 16 vCPUs (AMD EPYC).", "PBEsol states of a free atom in the DFT code (1 atoms): 11 s on 8 vCPUs (AMD EPYC).", "rev-vdW-DF2 single point of a clean slab, with the search for lower states, in the DFT code (8 atoms): 38 s on 16 vCPUs (AMD EPYC).", "rev-vdW-DF2 states of a free atom in the DFT code (1 atoms): 17 s on 8 vCPUs (AMD EPYC).", "RPBE single point of a clean slab, with the search for lower states, in the DFT code (8 atoms): 37 s on 16 vCPUs (AMD EPYC).", "RPBE states of a free atom in the DFT code (1 atoms): 10 s on 8 vCPUs (AMD EPYC)."]}